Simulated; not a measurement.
{"property": "nucleation of a metal on a surface: a small cluster, flat against heaped", "metal": "Pd", "atoms": 4, "substrate": "bare GaN(10-10)", "series": ["Pd clusters on bare GaN(10-10), by the number of atoms", "Clusters of 4 atoms on bare GaN(10-10), by the metal", "Clusters of 4 Pd atoms, by the substrate"], "slab": "The slab was cut from the bulk crystal, with 4 bilayers and a bare, relaxed back. The lowest 2 are held. Its cell has 96 atoms.", "method": "Plane-wave PAW DFT, with a dipole correction, a 2×2 k-mesh and 0.03 eV of Gaussian smearing, from which the energies are extrapolated to none. r²SCAN+rVV10 (cutoff 510 eV) chose the structures. PBEsol (510 eV) and rev-vdW-DF2 (510 eV) relaxed those again wherever they give a value, with no wider search. All are on r²SCAN+rVV10's lattice. HSE06+D3(BJ) (510 eV) gives single points on r²SCAN+rVV10's structures. In the DFT code each final energy had a search for lower electronic states with collinear spins, which doesn't try every magnetic order. There is no spin–orbit, zero-point or thermal term, and no vibrations were calculated. The free atom is in each method's lowest state, which needn't be the real atom's.", "search": "The learned potentials PET-MAD-S v1.6.0 and PET-OMat-S v1.0.0 (with D3) and a third one relaxed 470 random, grown and altered starts, and any that split or came within 4.3 Å of its periodic image was dropped. r²SCAN+rVV10 at 450 eV on a 1×1 k-mesh shifted off Γ began to relax 19 of their low structures, and went on with 4, of which 3 had the full settings. A potential also chose some of the relaxations' steps, but every structure here ends on DFT's own forces (at most 0.06 eV/Å, or 0.08 in the other relaxed methods).", "definitions": "A cluster is heaped if an atom sits on top of others, or stands over 1.2 Å above one and clearly further from the slab, so an upright one counts. Any other is called flat, and can be tilted, puckered or even three-dimensional. Either may be a saddle. One under which a bond of the slab has parted counts apart, as reacted. Reactions, alloying and defects weren't searched for. But for their difference, the energies are of the lower of flat and heaped, and a positive binding is a gain.", "known_errors": "This method missed our own marks against measurements. In r²SCAN+rVV10, dimers' binding on metals had a median error of 47% (0.09 eV; always guessing the measured median gives 34%), too strong in 6 of 14, with the right sign in 10 of 11 changes over 0.1 eV. Lone atoms' binding, nearly all on metals, had a median error of 26% (0.53 eV; always guessing the measured median gives 15%), too strong in 21 of 26, with the right sign in 48 of 62 changes over 0.1 eV. Whether the flat cluster of six is the lower gave the observed wetting in 50 of 59 pairs, and wrongly said 'wets' in 9 and 'does not wet' in 0, while guessing that metals alone are wetted gets 50. No nitride, silica or passivated face was among these. A search of twice the effort from another seed, on 25 random pairs of this sort, ended over 0.1 eV lower for 8 of 129 structures and as much higher for 1 (by at most 1.2 eV, or 11% of that one's binding against free atoms). It found 6 forms that the first hadn't, and missed 3. With a denser mesh (and a metal one layer thicker) or a wider sheet, the binding per atom of 12 clusters of four against free atoms moved by at most 0.09 eV (2%). Heaped less flat moved by at most 0.11 eV (10% of its mean size), but for one case whose new search missed the lowest heap, by 2.0 eV.", "doubts": ["Bulk Pd is magnetic in r²SCAN+rVV10, which the real metal isn't."], "energies_eV": {"heaped less flat, for the whole cluster (positive if flat is lower)": {"r²SCAN+rVV10": 0.21, "PBEsol": 0.08, "rev-vdW-DF2": 0.25, "HSE06+D3(BJ)": 0.36}, "binding per atom, against lone adatoms": {"r²SCAN+rVV10": 0.43, "PBEsol": 0.44, "rev-vdW-DF2": 0.35, "HSE06+D3(BJ)": 0.32}, "binding of the last atom, against a lone adatom": {"r²SCAN+rVV10": 0.7, "PBEsol": 0.7, "rev-vdW-DF2": 0.67}, "energy per atom over the bulk metal": {"r²SCAN+rVV10": 1.06, "PBEsol": 1.13, "rev-vdW-DF2": 0.96}, "binding per atom, against free atoms": {"r²SCAN+rVV10": 3.38, "PBEsol": 3.31, "rev-vdW-DF2": 3.06, "HSE06+D3(BJ)": 2.83}, "binding against two clusters, of 2 and 2 atoms": {"r²SCAN+rVV10": 0.97, "PBEsol": 0.9, "rev-vdW-DF2": 0.72, "HSE06+D3(BJ)": 0.81}}, "agreement_on_the_sign": {"heaped less flat, for the whole cluster (positive if flat is lower)": "all 4 methods agree", "binding per atom, against lone adatoms": "all 4 methods agree"}, "structures_in_r²SCAN+rVV10": {"surface_cell_ang": [[10.85, 0.0], [-4.94, 9.09]], "flat": {"shape": "planar", "raised_atoms": 0, "distances_between_neighbours_ang": [2.58, 2.73, 2.77, 2.95], "each_atom's_nearest_in_the_slab_ang": ["Ga 2.48, Ga 2.56", "N 2.11", "N 2.12", "N 2.00"], "heights_over_the_clean_slab's_highest_atom_but_H_ang": [1.99, 1.65, 1.66, 1.62], "largest_move_of_a_slab_atom_but_H_ang": 0.41, "bader_charge_e": -0.08, "atoms'_Hirshfeld_moments_muB": [0.1, 0.6, 0.7, 0.0], "moment_of_the_cell_muB": 2.0, "highest_filled_and_lowest_empty_level_on_the_mesh_from_the_vacuum_eV": [-4.8, -4.27], "binding_within_the_cluster_lifted_off_and_frozen_eV": 4.75, "binding_of_that_frozen_cluster_to_the_slab_eV": 8.77, "distance_to_its_periodic_image_ang": 5.4, "atoms_from_its_middle_ang": ["Pd -0.58 0.33 0.26", "Pd -0.59 -2.39 -0.08", "Pd 1.70 -1.20 -0.07", "Pd -0.54 3.26 -0.11"], "nearest_slab_atoms_ang": ["N 0.08 2.38 -1.80", "N -0.23 -3.68 -1.71", "N 2.58 -2.26 -1.67", "Ga 0.95 0.62 -1.67", "Ga -1.71 -0.81 -1.74", "Ga -1.42 5.12 -1.66", "N -2.66 0.81 -1.74", "Ga 0.89 -2.37 -2.63", "Ga -1.65 2.11 -2.61", "Ga 1.22 3.70 -2.58", "Ga 3.67 -0.89 -2.53", "N -0.04 -0.68 -2.75", "Ga -1.96 -3.90 -2.56", "N -2.55 3.87 -2.65", "N 2.69 0.81 -2.58", "N -2.84 -2.18 -2.60", "N 0.25 5.39 -2.62"]}, "heaped": {"shape": "three-dimensional", "raised_atoms": 1, "distances_between_neighbours_ang": [2.49, 2.54, 2.54, 2.61, 2.82, 3.27], "each_atom's_nearest_in_the_slab_ang": ["N 2.15", "N 2.33, Ga 2.42", "Ga 3.82", "N 2.23, Ga 2.54"], "heights_over_the_clean_slab's_highest_atom_but_H_ang": [1.66, 1.78, 3.61, 1.73], "largest_move_of_a_slab_atom_but_H_ang": 0.35, "bader_charge_e": 0.03, "atoms'_Hirshfeld_moments_muB": [0.4, 0.4, 0.5, 0.5], "moment_of_the_cell_muB": 2.0, "highest_filled_and_lowest_empty_level_on_the_mesh_from_the_vacuum_eV": [-4.9, -4.16], "binding_within_the_cluster_lifted_off_and_frozen_eV": 7.13, "binding_of_that_frozen_cluster_to_the_slab_eV": 6.19, "distance_to_its_periodic_image_ang": 7.7, "atoms_from_its_middle_ang": ["Pd -0.67 -1.54 -0.53", "Pd -0.53 1.72 -0.42", "Pd -0.30 0.05 1.41", "Pd 1.50 -0.23 -0.46"], "nearest_slab_atoms_ang": ["N -0.27 -2.85 -2.19", "N 2.51 -1.29 -2.14", "N 0.06 3.13 -2.18", "Ga 0.99 1.46 -2.29", "Ga -1.72 0.05 -2.13", "N -2.67 1.68 -2.17", "Ga 0.82 -1.52 -3.09", "Ga -1.61 2.96 -3.04", "Ga -2.00 -3.06 -3.02", "N -0.09 0.15 -3.23", "N -2.86 -1.33 -3.05", "Ga 3.67 0.00 -3.01"]}}, "states_in_HSE06+D3(BJ)": {"flat": {"moment_of_the_cell_muB": 2.0, "highest_filled_and_lowest_empty_level_on_the_mesh_from_the_vacuum_eV": [-4.96, -3.77]}, "heaped": {"moment_of_the_cell_muB": 2.0, "highest_filled_and_lowest_empty_level_on_the_mesh_from_the_vacuum_eV": [-5.34, -3.59]}, "clean slab": {"band_edges_from_the_vacuum_on_a_2x2_mesh_through_Gamma_eV": [-6.27, -3.46]}, "D3's_part_of_heaped_less_flat_which_can_jump_with_coordination_eV": 0.21}, "lone_adatom": {"binding_against_the_free_atom_eV": {"r²SCAN+rVV10": 2.95, "PBEsol": 2.88, "rev-vdW-DF2": 2.71, "HSE06+D3(BJ)": 2.52}, "in_r²SCAN+rVV10": {"each_atom's_nearest_in_the_slab_ang": ["N 2.07"], "heights_over_the_clean_slab's_highest_atom_but_H_ang": [1.62], "largest_move_of_a_slab_atom_but_H_ang": 0.29, "bader_charge_e": 0.01, "atoms'_Hirshfeld_moments_muB": [0.0], "moment_of_the_cell_muB": 0.0, "highest_filled_and_lowest_empty_level_on_the_mesh_from_the_vacuum_eV": [-5.09, -3.69]}}, "free_atom's_unpaired_electrons": {"r²SCAN+rVV10": 0.0, "PBEsol": 0.0, "rev-vdW-DF2": 0.0, "HSE06+D3(BJ)": 0.0}, "bulk_metal_cohesive_energy_eV": {"r²SCAN+rVV10": 4.44, "PBEsol": 4.44, "rev-vdW-DF2": 4.02}, "clean_slab_in_r²SCAN+rVV10": {"band_edges_from_the_vacuum_on_a_2x2_mesh_through_Gamma_eV": [-5.87, -3.91]}, "other_runs": "Those of the lone adatom, the clean slab and the other references are in this pair's record of two atoms, and each smaller cluster's in its own.", "run_times": ["relaxations with a learned potential, and not DFT, 5 runs (100 atoms): 1 to 16 s each on one shared H100.", "search for a cluster's structures on the learned potential PET-MAD-S v1.6.0 (100 atoms): 452 s on 8 vCPUs (AMD EPYC).", "search for a cluster's structures on the learned potential PET-OMat-S v1.0.0 (100 atoms): 396 s on 8 vCPUs (AMD EPYC).", "r²SCAN+rVV10 points of a first look at a cluster, in the DFT code, 9 runs (100 atoms): 92 to 408 s each on 8 vCPUs (AMD EPYC, AMD EPYC 9755, Intel Xeon).", "r²SCAN+rVV10 points of a first look at a cluster (first steps chosen on PET-MAD-S v1.6.0, corrected to them), in the DFT code, 4 runs (100 atoms): 106 to 242 s each on 8 vCPUs (AMD EPYC, AMD EPYC 9755, Intel Xeon).", "r²SCAN+rVV10 points of a first look at a cluster (first steps chosen on PET-OMat-S v1.0.0, corrected to them), in the DFT code, 6 runs (100 atoms): 108 to 242 s each on 8 vCPUs (AMD EPYC, AMD EPYC 9755, Intel Xeon).", "r²SCAN+rVV10 points that relax a cluster (first steps chosen on PET-MAD-S v1.6.0, corrected to them), in the DFT code, 2 runs (100 atoms): 96 to 205 s each on 8 vCPUs (AMD EPYC 9755, Intel Xeon).", "r²SCAN+rVV10 points that relax a cluster, in the DFT code, 2 runs (100 atoms): 179 to 401 s each on 8 vCPUs (AMD EPYC 9755, Intel Xeon).", "r²SCAN+rVV10 points that relax a cluster, with the search for lower states (first steps chosen on PET-MAD-S v1.6.0, corrected to them), in the DFT code, 2 runs (100 atoms): 504 to 1,947 s each on 16 vCPUs (Intel Xeon).", "r²SCAN+rVV10 points that relax a cluster, with the search for lower states, in the DFT code (100 atoms): 787 s on 16 vCPUs (Intel Xeon).", "PBEsol points that relax a cluster, with the search for lower states (first steps chosen on PET-MAD-S v1.6.0, corrected to them), in the DFT code, 2 runs (100 atoms): 278 to 395 s each on 16 vCPUs (AMD EPYC).", "rev-vdW-DF2 points that relax a cluster, with the search for lower states (first steps chosen on PET-MAD-S v1.6.0, corrected to them), in the DFT code, 2 runs (100 atoms): 426 to 667 s each on 16 vCPUs (Intel Xeon).", "HSE06+D3(BJ) single point of a cluster on its slab, with the search for lower states, in the DFT code, 2 runs (100 atoms): 1,445 to 2,993 s each on 32 vCPUs (AMD EPYC, AMD EPYC 9755).", "r²SCAN+rVV10 single points of a cluster lifted off its slab, with the search for lower states, in the DFT code, 2 runs (4 atoms): 128 to 261 s each on 8 vCPUs (AMD EPYC 9755)."]}